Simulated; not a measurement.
{"formula": "Pm6CrSi2S14", "space_group": "P1", "property": "orbital make-up of the electronic states", "method": {"name": "r²SCAN, with Löwdin's projections of the states", "program": "our DFT code", "known_error": "In our tests on 61 crystals, our DFT code and VASP agreed within 0.05 eV on a centre and 1 point on a share nine times in ten, but another choice of orbitals often changes a share by 10 to 60% of itself, and typically moves a centre by 0.1 eV, or by 0.3 for an early metal's d and 0.7 for a metal's p."}, "notes": ["Our DFT code projects the states on free atoms' orbitals, made orthogonal by Löwdin's method, and our own script averages over energy, so counts and shares are approximate.", "A shell's centre is the mean energy of the middle 80% of its filled states, over all its element's atoms, and its marks are the means around their 10% and 90% points. Its count includes its share of the bonds, so a formally empty shell has one too.", "Energies are from the valence-band top, and states are counted down to −17 eV. A shell may have gaps between its marks, so its centre is a mean and needn't be a level. Weight in a distant band can pull a mark far out, and the centre too.", "The shares of the highest filled and the lowest empty state are means over any states that are degenerate with them. Those within 0.3 eV can differ, since a flatter band nearby can outweigh that state.", "The rest of the states lies in shells that aren't named, such as most elements' outer s, or in no orbital, as between the atoms. Most metals' empty p shells aren't projected on, so their neighbours' counts and shares take in part of that weight.", "The d shell of Pm is wide enough to take in part of the neighbours' states, so its weight in the filled states can be too high.", "The remaining notes are on the crystal's structure and ground state.", "Pm is calculated as trivalent, with its 4f electrons held in the core, so their moment and levels are left out. Its PAW file is pslibrary's, regenerated with an added f projector that was set by agreement with VASP.", "r²SCAN can choose the wrong magnetic order, or give one to a crystal that really has none."], "caution": "The crystal's structure or ground state is in some doubt; see the notes after the results.", "structure": {"cell": {"a": 5.702, "b": 10.033, "c": 10.146, "alpha": 119.33, "beta": 90.39, "gamma": 90.04}, "sites": [["Pm", "1a", 0, 0, 0], ["Pm", "1a", 0.0006, 0.4114, 0.5132], ["Pm", "1a", 0.0037, 0.8878, 0.4069], ["Pm", "1a", 0.495, 0.1224, 0.7642], ["Pm", "1a", 0.4969, 0.6447, 0.8702], ["Pm", "1a", 0.4993, 0.5303, 0.2756], ["Cr", "1a", 0.7325, 0.7662, 0.6364], ["Si", "1a", 0.0821, 0.4348, 0.9702], ["Si", "1a", 0.5897, 0.0979, 0.3059], ["S", "1a", 0.2224, 0.1005, 0.3085], ["S", "1a", 0.2245, 0.3573, 0.7501], ["S", "1a", 0.227, 0.2868, 0.0443], ["S", "1a", 0.2274, 0.657, 0.1121], ["S", "1a", 0.4824, 0.9357, 0.8971], ["S", "1a", 0.5001, 0.8464, 0.4801], ["S", "1a", 0.5014, 0.5268, 0.5554], ["S", "1a", 0.7152, 0.4319, 0.9682], ["S", "1a", 0.7322, 0.2442, 0.2292], ["S", "1a", 0.732, 0.8759, 0.1645], ["S", "1a", 0.7334, 0.1759, 0.5262], ["S", "1a", 0.9643, 0.0047, 0.724], ["S", "1a", 0.965, 0.6829, 0.7925], ["S", "1a", 0.9827, 0.5977, 0.3792]], "relaxed_in": "r²SCAN", "starting_structure": "a guess, made by putting other elements into another crystal's structure, and relaxing or resizing it with learned potentials"}, "values": {"filled_shells": {"Pm 5d": {"electrons_per_atom": 1.8, "centre_eV": null, "lower_mark_eV": null, "upper_mark_eV": -2.6}, "Cr 3d": {"electrons_per_atom": 4.7, "centre_eV": -2.27, "lower_mark_eV": -4.8, "upper_mark_eV": -0.5}, "Si 3p": {"electrons_per_atom": 2.2, "centre_eV": null, "lower_mark_eV": null, "upper_mark_eV": -4.5}, "S 3p": {"electrons_per_atom": 4.7, "centre_eV": -3.9, "lower_mark_eV": -6.1, "upper_mark_eV": -2.4}}, "shares_within_0.3_eV_of_the_valence_band_top_percent": {"Cr 3d": 56, "S 3p": 30, "Pm 5d": 8, "the rest": 5}, "shares_within_0.3_eV_of_the_conduction_band_bottom_percent": {"Pm 5d": 45, "Cr 3d": 29, "S 3p": 16, "Si 3p": 1, "the rest": 9}, "shares_of_the_highest_filled_state_percent": {"Cr 3d": 55, "S 3p": 32, "Pm 5d": 7, "the rest": 5}, "shares_of_the_lowest_empty_state_percent": {"Pm 5d": 80, "S 3p": 4, "Si 3p": 3, "the rest": 11}}, "ground_state": {"method": "r²SCAN", "program": "our DFT code", "energy_above_hull_meV_per_atom": 0, "magnetic_order_without_4f_moments": "antiferromagnetic"}, "notes_on_the_results": {"notes": ["Part of Pm 5d lies far down, among the s bands, which pull its lower mark down to −12.9 eV, and can pull its centre too, which comes out at −4.95 eV, so neither is given as a value.", "Part of Si 3p lies far down, among the s bands, which pull its lower mark down to −14.2 eV, and can pull its centre too, which comes out at −8.65 eV, so neither is given as a value.", "The remaining notes are on the crystal's structure and ground state.", "The crystal's relaxation began in space group P3 with 23 atoms in the primitive cell, and didn't keep that symmetry.", "Without a U, the gap in r²SCAN of a compound with moments on an open d shell can be several times too narrow."]}, "run_times": {"this_property": ["Our DFT code, r²SCAN single point with density of states (46 atoms, 48 k-points, 294-point k-mesh for the density of states, spin-polarised): 28 min on 16 vCPUs (Intel Xeon)."]}}